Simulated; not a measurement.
{"property": "nucleation of a metal on a surface: a small cluster, flat against heaped", "metal": "Pd", "atoms": 4, "substrate": "Ta(110)", "series": ["Pd clusters on Ta(110), by the number of atoms", "Clusters of 4 atoms on Ta(110), by the metal", "Clusters of 4 Pd atoms, by the substrate"], "slab": "The slab was cut from the bulk crystal, and its lowest 48 atoms are held. Its cell has 96 atoms.", "method": "Plane-wave PAW DFT, with a dipole correction, a 3×3 k-mesh and 0.15 eV of Gaussian smearing, from which the energies are extrapolated to none. r²SCAN+rVV10 (cutoff 450 eV) chose the structures. RPBE (420 eV) and PBEsol (420 eV) relaxed those again wherever they give a value, with no wider search. Each of these has its own lattice constant. In the DFT code each final energy had a search for lower electronic states with collinear spins, which doesn't try every magnetic order. There is no spin–orbit, zero-point or thermal term, and no vibrations were calculated. The free atom is in each method's lowest state, which needn't be the real atom's.", "search": "The learned potentials PET-MAD-S v1.6.0 and PET-OMat-S v1.0.0 (with D3) relaxed 216 random, grown and altered starts, and any that split or came within 4.3 Å of its periodic image was dropped. r²SCAN+rVV10 at 450 eV on a 2×2 k-mesh shifted off Γ began to relax 9 of their low structures, and went on with 4, of which 1 had the full settings. A potential also chose some of the relaxations' steps, but every structure here ends on DFT's own forces (at most 0.06 eV/Å, or 0.08 in the other relaxed methods).", "definitions": "A cluster is heaped if an atom sits on top of others, or stands over 1.2 Å above one and clearly further from the slab, so an upright one counts. Any other is called flat, and can be tilted, puckered or even three-dimensional. Either may be a saddle. One under which a bond of the slab has parted counts apart, as reacted. Reactions, alloying and defects weren't searched for. But for their difference, the energies are of the lower of flat and heaped, and a positive binding is a gain.", "known_errors": "This method missed our own marks against measurements. In r²SCAN+rVV10, dimers' binding on metals had a median error of 47% (0.09 eV; always guessing the measured median gives 34%), too strong in 6 of 14, with the right sign in 10 of 11 changes over 0.1 eV. Lone atoms' binding, nearly all on metals, had a median error of 26% (0.53 eV; always guessing the measured median gives 15%), too strong in 21 of 26, with the right sign in 48 of 62 changes over 0.1 eV. Whether the flat cluster of six is the lower gave the observed wetting in 50 of 59 pairs, and wrongly said 'wets' in 9 and 'does not wet' in 0, while guessing that metals alone are wetted gets 50. No nitride, silica or passivated face was among these. A search of twice the effort from another seed, on 25 random pairs of this sort, ended over 0.1 eV lower for 8 of 129 structures and as much higher for 1 (by at most 1.2 eV, or 11% of that one's binding against free atoms). It found 6 forms that the first hadn't, and missed 3. With a denser mesh (and a metal one layer thicker) or a wider sheet, the binding per atom of 12 clusters of four against free atoms moved by at most 0.09 eV (2%). Heaped less flat moved by at most 0.11 eV (10% of its mean size), but for one case whose new search missed the lowest heap, by 2.0 eV.", "doubts": ["Bulk Pd is magnetic in r²SCAN+rVV10 and RPBE, which the real metal isn't."], "energies_eV": {"binding per atom, against lone adatoms": {"r²SCAN+rVV10": 0.04, "RPBE": -0.01, "PBEsol": 0.07}, "binding of the last atom, against a lone adatom": {"r²SCAN+rVV10": 0.1, "RPBE": 0.01, "PBEsol": 0.13}, "energy per atom over the bulk metal": {"r²SCAN+rVV10": -1.07, "RPBE": -1.27, "PBEsol": -1.0}, "binding per atom, against free atoms": {"r²SCAN+rVV10": 5.51, "RPBE": 4.36, "PBEsol": 5.44}, "binding against two clusters, of 2 and 2 atoms": {"r²SCAN+rVV10": 0.16, "RPBE": 0.06, "PBEsol": 0.2}}, "agreement_on_the_sign": {"binding per atom, against lone adatoms": "too close to tell, as a value is within 0.04 eV of zero"}, "forms_not_found": {"heaped": "Of the heaped structures that r²SCAN+rVV10 followed, 1 became flat."}, "structures_in_r²SCAN+rVV10": {"surface_cell_ang": [[11.41, -8.07], [7.61, 10.76]], "flat": {"shape": "a line", "raised_atoms": 0, "distances_between_neighbours_ang": [2.83, 2.86, 2.86], "each_atom's_nearest_in_the_slab_ang": ["Ta 2.57, Ta 2.58, Ta 2.94", "Ta 2.59, Ta 2.59, Ta 2.97", "Ta 2.57, Ta 2.58, Ta 2.94", "Ta 2.59, Ta 2.59, Ta 2.97"], "heights_over_the_clean_slab's_highest_atom_but_H_ang": [1.93, 1.96, 1.93, 1.96], "largest_move_of_a_slab_atom_but_H_ang": 0.13, "bader_charge_e": -2.85, "atoms'_Hirshfeld_moments_muB": [0.0, 0.0, 0.0, 0.0], "moment_of_the_cell_muB": 0.0, "work_function_eV": 4.61, "binding_within_the_cluster_lifted_off_and_frozen_eV": 3.11, "binding_of_that_frozen_cluster_to_the_slab_eV": 18.93, "distance_to_its_periodic_image_ang": 8.7, "atoms_from_its_middle_ang": ["Pd -1.38 4.05 -0.02", "Pd -0.47 1.34 0.02", "Pd 1.38 -4.05 -0.02", "Pd 0.47 -1.34 0.02"], "nearest_slab_atoms_ang": ["Ta -0.44 5.47 -1.94", "Ta 0.44 -5.47 -1.94", "Ta 2.40 -2.60 -1.89", "Ta -2.40 2.60 -1.89", "Ta 1.45 0.11 -1.89", "Ta -1.45 -0.11 -1.89", "Ta 0.49 2.79 -1.90", "Ta -0.49 -2.79 -1.90", "Ta -3.29 5.34 -1.88", "Ta 3.29 -5.34 -1.88"]}}, "lone_adatom": {"binding_against_the_free_atom_eV": {"r²SCAN+rVV10": 5.46, "RPBE": 4.37, "PBEsol": 5.37}, "in_r²SCAN+rVV10": {"each_atom's_nearest_in_the_slab_ang": ["Ta 2.56, Ta 2.56, Ta 2.93, Ta 2.94"], "heights_over_the_clean_slab's_highest_atom_but_H_ang": [1.9], "largest_move_of_a_slab_atom_but_H_ang": 0.08, "bader_charge_e": -0.8, "atoms'_Hirshfeld_moments_muB": [0.0], "moment_of_the_cell_muB": 0.0, "work_function_eV": 4.85}}, "free_atom's_unpaired_electrons": {"r²SCAN+rVV10": 0.0, "RPBE": 0.0, "PBEsol": 0.0}, "bulk_metal_cohesive_energy_eV": {"r²SCAN+rVV10": 4.44, "RPBE": 3.09, "PBEsol": 4.44}, "clean_slab_in_r²SCAN+rVV10": {"work_function_eV": 4.99}, "other_runs": "Those of the lone adatom, the clean slab and the other references are in this pair's record of two atoms, and each smaller cluster's in its own.", "run_times": ["search for a cluster's structures on the learned potential PET-MAD-S v1.6.0 (100 atoms): 378 s on 8 vCPUs (AMD EPYC).", "search for a cluster's structures on the learned potential PET-OMat-S v1.0.0 (100 atoms): 313 s on 8 vCPUs (AMD EPYC).", "r²SCAN+rVV10 points of a first look at a cluster (first steps chosen on PET-MAD-S v1.6.0, corrected to them), in the DFT code, 5 runs (100 atoms): 455 to 943 s each on 8 vCPUs (AMD EPYC, AMD EPYC 9755).", "r²SCAN+rVV10 points of a first look at a cluster (first steps chosen on PET-OMat-S v1.0.0, corrected to them), in the DFT code, 4 runs (100 atoms): 522 to 737 s each on 8 vCPUs (AMD EPYC, Intel Xeon).", "r²SCAN+rVV10 points that relax a cluster (first steps chosen on PET-MAD-S v1.6.0, corrected to them), in the DFT code, 4 runs (100 atoms): 293 to 931 s each on 8 vCPUs (AMD EPYC, AMD EPYC 9755).", "r²SCAN+rVV10 points that relax a cluster, with the search for lower states (first steps chosen on PET-MAD-S v1.6.0, corrected to them), in the DFT code (100 atoms): 2,202 s on 32 vCPUs (AMD EPYC).", "RPBE points that relax a cluster, with the search for lower states (first steps chosen on PET-MAD-S v1.6.0, corrected to them), in the DFT code (100 atoms): 1,091 s on 32 vCPUs (AMD EPYC 9755).", "PBEsol points that relax a cluster, with the search for lower states (first steps chosen on PET-MAD-S v1.6.0, corrected to them), in the DFT code (100 atoms): 455 s on 32 vCPUs (Intel Xeon).", "r²SCAN+rVV10 single points of a cluster lifted off its slab, with the search for lower states, in the DFT code (4 atoms): 364 s on 8 vCPUs (AMD EPYC 9755)."]}